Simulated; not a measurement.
{"material": "amorphous Si₆₇La₂₅Ta₈ oxide", "family": "silicate, aluminate and oxynitride glasses", "design": {"Al": 0, "Mg": 0, "Sr": 0, "La": 25, "Y": 0, "Sc": 0, "Ta": 8, "Ti": 0, "nitrogen": 0}, "nominal_atomic_percent": {"Si": 22.98, "La": 8.58, "Ta": 2.74, "O": 65.69}, "method": "One small cell of this glass, which a learned potential quenched from the melt. r²SCAN in the DFT code relaxed the atoms without spin, in a cell whose volume the potential had set, and HSE06 was run on the result. A gap lies between a cell's highest filled and lowest empty levels at Γ, so tail and defect states count. The formation energy is from the elements' crystals and O₂ and N₂ molecules, with no correction. The quench is many orders of magnitude faster than any real melt's, and the glass has no hydrogen or pores, so a deposited film may be denser or lighter. This composition may crystallise or unmix when it is really melted.", "check_against_measurements": "None of these values has been checked against measurements.", "atoms_in_the_cell": {"La": 6, "O": 52, "Si": 19, "Ta": 2}, "shows_crystalline_order": false, "formation_energy_ev_per_atom": -3.093, "r2scan_gap_ev": 4.104, "hse06_gap_ev": 5.368, "relaxation": {"converged": true, "steps": 16, "energy_change_ev": -0.192, "largest_force_left_ev_per_angstrom": 0.013}, "structure_from_the_learned_potential": {"cubic_cell_side_angstrom": 10.572, "positions_angstrom": {"La": [[3.485, 8.582, 3.754], [10.391, 4.13, 6.038], [10.53, 3.646, 10.288], [6.58, 3.756, 4.919], [3.883, 6.683, 0.366], [1.85, 8.432, 7.268]], "O": [[7.623, 6.721, 9.053], [0.036, 9.93, 7.227], [4.122, 10.069, 7.721], [5.956, 7.57, 0.321], [3.882, 7.442, 5.88], [2.392, 9.825, 9.54], [8.772, 7.907, 4.727], [1.109, 6.003, 7.284], [5.799, 5.726, 7.224], [9.566, 9.377, 2.667], [2.263, 0.606, 1.179], [7.117, 3.805, 2.075], [0.262, 2.191, 1.482], [1.534, 4.496, 4.441], [4.714, 4.861, 1.524], [6.459, 1.626, 4.342], [7.937, 5.899, 3.286], [3.144, 8.738, 1.341], [3.01, 6.459, 2.843], [6.348, 4.309, 10.079], [4.944, 0.161, 2.611], [3.211, 1.749, 8.762], [8.894, 4.32, 8.53], [8.681, 7.984, 0.568], [0.657, 8.917, 0.726], [5.212, 2.366, 1.038], [2.585, 3.237, 2.005], [8.326, 5.526, 5.918], [3.121, 4.209, 7.709], [9.509, 4.753, 1.396], [7.307, 9.384, 9.451], [6.012, 8.416, 7.034], [2.208, 9.966, 5.299], [6.792, 3.152, 7.372], [2.044, 1.339, 3.597], [9.302, 10.517, 0.204], [5.099, 10.075, 5.167], [6.916, 0.393, 0.989], [6.483, 0.509, 7.166], [4.661, 0.193, 10.337], [0.912, 2.907, 7.903], [2.812, 1.932, 6.193], [8.898, 1.595, 6.969], [6.268, 6.858, 4.943], [4.424, 4.158, 4.354], [8.946, 3.668, 3.955], [0.396, 1.447, 5.582], [3.158, 6.85, 8.621], [9.056, 10.417, 5.075], [1.754, 5.093, 9.843], [7.693, 1.474, 9.293], [7.095, 9.633, 3.582]], "Si": [[7.795, 0.153, 10.229], [1.916, 0.998, 5.167], [7.447, 1.695, 7.702], [2.257, 5.493, 8.34], [3.643, 0.248, 9.104], [9.667, 9.173, 1.059], [5.468, 9.911, 6.783], [5.393, 7.051, 6.342], [2.073, 9.684, 0.604], [7.884, 6.575, 4.762], [8.636, 9.341, 3.982], [7.342, 7.888, 10.168], [2.488, 2.695, 7.632], [5.856, 3.851, 1.038], [5.99, 0.191, 3.92], [1.692, 1.861, 2.081], [5.36, 0.78, 1.117], [9.884, 0.442, 6.313], [8.539, 4.498, 2.622]], "Ta": [[7.168, 4.956, 8.482], [2.993, 4.616, 3.301]]}}, "structure_relaxed_by_dft": {"cubic_cell_side_angstrom": 10.572, "positions_angstrom": {"La": [[3.533, 8.522, 3.734], [10.352, 4.129, 6.057], [0.001, 3.728, 10.352], [6.537, 3.727, 4.911], [3.893, 6.634, 0.34], [1.841, 8.378, 7.264]], "O": [[7.667, 6.735, 9.084], [0.022, 9.863, 7.212], [4.078, 10.115, 7.713], [5.965, 7.58, 0.321], [3.847, 7.455, 5.878], [2.392, 9.822, 9.573], [8.748, 7.85, 4.67], [1.128, 6.008, 7.285], [5.766, 5.794, 7.274], [9.549, 9.42, 2.682], [2.279, 0.605, 1.228], [7.204, 3.747, 2.009], [0.252, 2.169, 1.484], [1.541, 4.475, 4.474], [4.801, 4.874, 1.504], [6.544, 1.603, 4.283], [7.812, 5.801, 3.354], [3.142, 8.711, 1.358], [3.025, 6.425, 2.863], [6.438, 4.35, 10.028], [4.957, 0.207, 2.581], [3.144, 1.765, 8.797], [8.971, 4.381, 8.486], [8.669, 8.014, 0.617], [0.661, 8.941, 0.767], [5.261, 2.397, 0.953], [2.54, 3.281, 1.962], [8.23, 5.541, 5.995], [3.125, 4.189, 7.648], [9.582, 4.829, 1.506], [7.336, 9.384, 9.452], [5.965, 8.473, 7.028], [2.196, 9.918, 5.22], [6.856, 3.172, 7.357], [2.043, 1.423, 3.623], [9.318, 10.526, 0.197], [5.077, 10.129, 5.15], [6.936, 0.385, 0.981], [6.431, 0.564, 7.168], [4.669, 0.194, 10.328], [0.897, 2.926, 7.879], [2.785, 1.864, 6.208], [8.896, 1.526, 6.985], [6.21, 6.905, 4.965], [4.397, 4.136, 4.35], [8.95, 3.664, 4.014], [0.374, 1.367, 5.558], [3.198, 6.822, 8.592], [8.978, 10.353, 5.112], [1.831, 5.064, 9.825], [7.687, 1.471, 9.286], [7.049, 9.581, 3.568]], "Si": [[7.817, 0.155, 10.219], [1.9, 0.957, 5.155], [7.454, 1.704, 7.695], [2.291, 5.473, 8.314], [3.613, 0.269, 9.114], [9.668, 9.202, 1.079], [5.421, 9.964, 6.772], [5.358, 7.084, 6.372], [2.091, 9.688, 0.642], [7.809, 6.548, 4.79], [8.595, 9.308, 3.98], [7.352, 7.9, 10.187], [2.463, 2.691, 7.61], [5.94, 3.879, 0.99], [5.993, 0.199, 3.893], [1.679, 1.886, 2.093], [5.389, 0.813, 1.085], [9.875, 0.386, 6.309], [8.563, 4.476, 2.663]], "Ta": [[7.25, 5.009, 8.425], [2.959, 4.587, 3.328]]}}, "run_times": ["a learned potential's quench at 7 K/ps in LAMMPS, 4 melts to a run, 4 runs (397 to 402 atoms): 3,836 to 3,899 s each on 4 vCPUs (AMD EPYC).", "a learned potential's quench of 6 small cells in LAMMPS (76 atoms): 138 s on 4 vCPUs (AMD EPYC).", "r²SCAN relaxation, 6 runs (76 to 82 atoms): 37 to 124 s each on 16 vCPUs (AMD EPYC, Intel Xeon).", "r²SCAN single point, 6 runs (76 to 82 atoms): 6 to 10 s each on 16 vCPUs (AMD EPYC, Intel Xeon).", "HSE06 single point, 6 runs (76 to 82 atoms): 13 to 24 s each on 16 vCPUs (AMD EPYC, Intel Xeon)."]}